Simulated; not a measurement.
{"reaction": "AlH(CH3)2 + SnCl4 → AlH(CH3)Cl + Sn(CH3)Cl3", "what": "Exchange of ligands in the gas: CH3 on Al changes places with Cl on the Sn of SnCl4.", "about": "One reaction of two uncharged molecules in the gas. The first is a precursor for atomic layer or chemical vapour deposition, a fragment of one or the product of its earlier exchanges, and the other a co-reactant, etchant, by-product or radical that it may meet. Such reactions run where doses overlap, and are only analogues of those on a surface. The reaction was listed by rule, so the same pair may react faster in another way, and its molecules may never have been made. Each is taken as a monomer, though some, such as BH3 and many of Al's, dimerise. Formulas show which atoms are joined, and no multiple bonds.", "method": {"program": "PySCF 2.15.1, in Gaussian basis sets with density fitting. Elements beyond Kr have scalar-relativistic core potentials, and lighter ones no relativity.", "search": "The learned potential OrbMol-v2 searched each molecule's shapes, conformers and spins. It sought the path from random guesses with the bonds half made, and by drawing the free molecules together, and followed each saddle down on both sides. Isomers of one complex are taken to interconvert freely.", "structures": "The lowest few forms of each molecule and the lowest path's saddles were relaxed in ωB97X-D3(BJ), in def2-TZVP with def2-SVP on C and H. So were that path's intermediates, and the reactants' complex and the deepest one where the potential binds them by over 34 kJ/mol, in one whole spin. That functional also gave the harmonic vibrations (by finite differences), the dipoles, the Mayer bond orders and the Hirshfeld charges, whose free atoms are spherical, spin-restricted Hartree–Fock ones.", "energies": "Single points on those structures in def2-TZVPD, with no counterpoise correction. ωB97M-V is the main method, and each molecule has the spin that is lowest in it. Open shells are unrestricted, and so is a singlet saddle, pair's complex or molecule with a partly filled d shell, where ωB97X-D3(BJ) finds that lower. Those states were tested for stability only in that functional, from which the others start. The d⁰ molecules of Cr, Ru and Os were tested too, unless a doubt says otherwise, but are taken as open shells only where all four functionals prefer that by 8 kJ/mol or more, since exact exchange favours it. Other singlet molecules are restricted and untested. r²SCAN has no exact exchange, and usually puts barriers too low. Spin–orbit coupling is left out, but for the levels of free O, OH and halogen atoms, which are from separate first-order PBE0 runs in our DFT code.", "CCSD(T)": "On restricted Hartree–Fock orbitals with a frozen core, in def2-TZVPP, plus MP2's change on going to def2-QZVPP. It isn't extrapolated to a complete basis. Transition metals' outer s and p shells, and the d shells of Ga to Br and In to I, are correlated in these valence bases with no counterpoise correction, which overbinds their saddles and complexes (by up to 26 kJ/mol, or 39%, in a few tests in MP2).", "thermal_terms": "Ideal gases at 1 bar, of rigid rotors with unscaled harmonic vibrations, each in one conformer. The entropy of modes under about 100 cm⁻¹ is damped by Grimme's formula. All the methods share these terms.", "rates": "Transition-state theory from the free reactants over each saddle, with Eckart's tunnelling. That is in series with their meeting, as hard spheres 5 Å across, and with the products' parting, by detailed balance with such a meeting (or for a single product, with its falling apart at kT/h). They're forward rates, in the limit of high pressure, with any complex in a steady state. An error of 10 kJ/mol changes one eightfold at 300 °C. The shared entropies' error can be tenfold too, and isn't in the spread."}, "known_errors": ["Against measurements on small molecules, ωB97M-V missed three of our five marks. Its reaction enthalpies are off by 7 kJ/mol on average (8%) in 27 cases with no transition metal, which passed, and by 20 (24%) in 14 with one, which missed. Its 16 rates of abstraction are off threefold on average, which passed. Its 12 other rates are off twentyfold, and their changes between like cases by 106%, which missed. The worst are its only two of transition metals: Ti(NMe2)4 with NH3 is ten million times too slow, for no known reason, and Fe(CO)4 with H2, which changes spin, 20,000 times too fast. Its 20 activation energies are off by 7 kJ/mol (42%), which missed. In that order CCSD(T), which lacks that Ti case, is off by 6%, 16%, elevenfold, eightfold and 21%. Four more cases have no calculated rate. Nearly all the rates are of silanes and germanes, and none is of Mo, W, Ru, Rh or Ir, nor of an exchange between centres, a silylation, an addition to an oxo or a transfer of O.", "In 47 random cases with a rate, most of them small, a separate search from other random starts gave one over ten times higher in 1 (2%), by 300,000 times, and over ten times lower in 2.", "DFT refines only the potential's lowest saddle for a stage, unless that fails. "], "molecules": {"AlH(CH3)2": {"spin": "singlet", "reacting_bonds": ["Al–C 1.95 Å, order 1.06"], "charges_e": ["Al +0.55"], "dipole_D": 0.75, "symmetry_number": 2}, "SnCl4": {"spin": "singlet", "reacting_bonds": ["Sn–Cl 2.28 Å, order 1.04"], "charges_e": ["Sn +0.56"], "dipole_D": 0.02, "symmetry_number": 12}, "AlH(CH3)Cl": {"spin": "singlet", "reacting_bonds": ["Al–Cl 2.10 Å, order 1.16"], "charges_e": ["Al +0.55"], "dipole_D": 1.95, "symmetry_number": 1}, "Sn(CH3)Cl3": {"spin": "singlet", "reacting_bonds": ["Sn–C 2.10 Å, order 1.08"], "charges_e": ["Sn +0.56"], "dipole_D": 3.38, "symmetry_number": 3}}, "reaction_enthalpy_at_298_K_kJ_mol": {"ωB97M-V": -101.1, "PW6B95-D3(BJ)": -100.2, "PBE0-D3(BJ)": -100.6, "r²SCAN-D4": -101.1, "CCSD(T)": -104.5, "range": "4.3 kJ/mol, 4% of their mean size", "signs": "agree"}, "of_which_zero_point_kJ_mol": 4.4, "reaction_entropy_at_298_K_J_mol_K": 13.1, "ωB97M-V_reaction_free_energy_at_1_bar_kJ_mol": {"100 °C": -106.1, "200 °C": -107.5, "300 °C": -108.9, "400 °C": -110.3}, "paths": [{"whole_spin": "singlet", "tries": 128, "path": "The lowest found. A lower one may exist.", "stages": [{"imaginary_mode_cm-1": "94i", "enthalpy_over_the_free_reactants_at_298_K_kJ_mol": {"ωB97M-V": -5.3, "PW6B95-D3(BJ)": -10.0, "PBE0-D3(BJ)": -8.8, "r²SCAN-D4": -9.2, "CCSD(T)": -3.4, "range": "6.6 kJ/mol, of values near zero", "signs": "agree"}, "of_which_zero_point_kJ_mol": 7.3, "entropy_at_298_K_J_mol_K": -180.6, "parting": ["Al–C 2.00 Å, order 0.87", "Sn–Cl 2.35 Å, order 0.79"], "forming": ["Al–Cl 2.45 Å, order 0.40", "Sn–C 2.85 Å, order 0.26"], "charge_on_the_first_reactants_atoms_e": -0.14, "structure_Å": "Al 0.00 0.00 0.00; C 1.83 0.59 -0.30; H 2.56 -0.19 -0.02; H 2.07 1.50 0.28; H 2.01 0.83 -1.36; C -1.30 1.51 -0.05; H -0.89 2.44 0.39; H -1.15 1.59 -1.15; H -2.40 1.55 0.03; H -0.56 -1.40 -0.49; Sn -2.25 0.26 2.34; Cl -3.61 -0.82 0.87; Cl -2.85 -0.71 4.33; Cl 0.01 -0.41 2.41; Cl -2.55 2.47 2.79"}], "lowest_complexes_found": [{"what": "the products' complex", "enthalpy_over_the_free_reactants_at_298_K_kJ_mol": {"ωB97M-V": -154.6, "PW6B95-D3(BJ)": -157.1, "PBE0-D3(BJ)": -156.0, "r²SCAN-D4": -155.7, "range": "2.5 kJ/mol, 2% of their mean size", "signs": "agree"}, "entropy_at_298_K_J_mol_K": -160.3, "parting": ["Al–C 3.93 Å, order 0.00", "Sn–Cl 2.96 Å, order 0.27"], "forming": ["Al–Cl 2.19 Å, order 0.86", "Sn–C 2.10 Å, order 1.10"], "other_bonds_between_the_two": ["Al–Cl 2.39 Å, order 0.49"], "charge_on_the_first_reactants_atoms_e": 0.05}]}], "rates": {"°C": [100, 200, 300, 400], "log10_rate_constant_cm3_per_molecule_and_s": {"ωB97M-V": [-15.1, -15.1, -15.0, -14.9], "PW6B95-D3(BJ)": [-14.4, -14.5, -14.6, -14.5], "PBE0-D3(BJ)": [-14.6, -14.7, -14.7, -14.6], "r²SCAN-D4": [-14.6, -14.6, -14.6, -14.6], "CCSD(T)": [-15.4, -15.3, -15.2, -15.0], "range": [1.0, 0.8, 0.6, 0.5]}, "ωB97M-V_log10_chance_per_collision": [-5.6, -5.6, -5.6, -5.5], "ωB97M-V_limited_at_300_°C_by": "a saddle", "ωB97M-V_tunnelling_factor_at_the_highest_saddle": [1.0, 1.0, 1.0, 1.0]}, "doubts": ["Some of these results are doubtful; see the notes after them."], "notes_on_the_results": {"doubts": ["Its highest saddle lies below the free reactants in electronic energy, where transition-state theory overstates the rate. No barrier was sought on the way into the complex before it."]}, "run_times": ["search over shapes, conformers and spins, with the learned potential OrbMol-v2, 4 runs (5 to 10 atoms): 13 to 23 s each on 4 vCPUs (AMD EPYC, Intel Xeon).", "ωB97X-D3(BJ) relaxations and vibrations, and single points in four functionals, in PySCF, 2 runs (7 to 10 atoms): 58 to 106 s each on 4 vCPUs (AMD EPYC).", "ωB97X-D3(BJ) relaxations and vibrations, and single points in four functionals, in PySCF, 2 runs (5 to 8 atoms): 148 to 289 s each on 8 vCPUs (Intel Xeon).", "search for a reaction's path, with the learned potential OrbMol-v2, 2 runs (15 atoms): 296 to 302 s each on 16 vCPUs (AMD EPYC).", "ωB97X-D3(BJ) saddle search and vibrations, and single points in four functionals, in PySCF (15 atoms): 2,149 s on 8 vCPUs (AMD EPYC).", "ωB97X-D3(BJ) relaxation of a complex, its vibrations, and single points in four functionals, in PySCF (15 atoms): 2,955 s on 8 vCPUs (Intel Xeon).", "CCSD(T) in a triple-zeta basis, and MP2 in that and a quadruple-zeta one, in PySCF (15 atoms): 5,167 s on 32 vCPUs (Intel Xeon).", "CCSD(T) in a triple-zeta basis, and MP2 in that and a quadruple-zeta one, in PySCF, 2 runs (7 to 10 atoms): 56 to 158 s each on 4 vCPUs (AMD EPYC).", "CCSD(T) in a triple-zeta basis, and MP2 in that and a quadruple-zeta one, in PySCF, 2 runs (5 to 8 atoms): 290 to 520 s each on 8 vCPUs (AMD EPYC)."]}